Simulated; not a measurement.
{"property": "local vibrational modes of a defect", "host": "β-Si₃N₄", "formula": "Si3N4", "defect": "Mg on a site of Si paired with Ti on a site of Si", "symbol": "Mg_Si–Ti_Si", "charge": "-2", "space_group_of_the_host": "P6_3/m", "series": ["Local modes of Mg on a site of Si paired with another defect, in β-Si₃N₄", "Local modes of Mg_Si–Ti_Si in β-Si₃N₄, by charge", "Local modes of Mg_Si–Ti_Si(-2) across hosts"], "method": "Every value is calculated by DFT, and not measured, in the plane-wave PAW program VASP 6.6.1, and is in the meta-GGA r²SCAN unless it's under another method's name. The cell has 84 sites, on the lattice of r²SCAN in our DFT code, with one mean-value k-point, a cutoff of 500 eV and the PAW files Mg, N_GW_new, Si and Ti_sv_GW. Its charge has a uniform background, and its forces no correction for that. Each run began with a rough one in PBEsol, from neutral atoms, whose mismatch in charge can set off a BRMIX warning there. The form and spin that it starts from were the lowest at this charge in HSE06, in a search of many sites, shapes and spins in our DFT code, on an earlier build, in which this charge is stable for some Fermi levels. That leaves out states whose carrier spreads into the host's bands. Such a search misses a lower form in about 4% of cases. r²SCAN relaxed that start, and moved the light atom (Mg#1) by ±0.02 Å along three axes. The other force constants began as the perfect supercell's in r²SCAN, with guessed springs for new bonds. Those that a local mode needs were then calculated, by further moves along it, until at least 95% of it lay along calculated moves. That analysis is by our own code. To compare methods, the screened hybrid HSE06 and the GGAs PBEsol and RPBE were each set to relax the defect in that cell, and to move it there along the highest of those modes, up to three (only the highest of a degenerate set), allowing for a small change in their shape. All keep that one lattice. Each method's own would change its values. There is no dispersion term, spin–orbit coupling, temperature or zero-point expansion of the lattice.", "lab_check": "For modes of heavier atoms, r²SCAN passed a check against 45 measured lines in semiconductors, with none in an oxide. It found no mode for one. Its harmonic values of the rest were 2.0% off on average and 9% at worst, and its changes between defects in one host were 8% off, with the right sign in 269 of the 270 that were over 3%. HSE06 was about 2% off, and PBEsol and RPBE 3 to 4% too low. Over both H and heavier atoms, 45 isotope shifts were 4.6% off. Most of the measured lines were read in abstracts, reviews and tables, and no mode in a gap of the host's bands was among them.", "known_error": "In 95 defects in oxides, nitrides and other crystals with wide gaps, a cell of about twice this size changed local modes by 0.5% on average and 2.6% at most, but for one that relaxed otherwise. A 2×2×2 k-mesh changed those of about 120 defects by 0.2% on average and 3% at most. Harder PAW files at 950 eV changed 115 defects' modes by 0.5% on average and 7% at most. Moving every atom changed three defects' by at most 0.2%. A mode near a band's edge can count as local in one cell and not in another, and one can be missed if it's weakly localised, above all in a gap, or if it lies mostly on a displaced neighbour. Under 1,000 cm⁻¹ HSE06's values, which come from its forces, are now and then rough. ", "definitions": "A local mode here lies outside the perfect crystal's phonon bands (over 1% above their top, or in a gap and 2.5% clear of them), and has at least 30% of its kinetic energy on the light atoms and their neighbours. The defect's other atoms may have modes of their own, which are given apart, and only where they were calculated and lie over 2% above the bands. The point group is that of the atoms within about 3 Å of the defect, to 0.05 Å. Modes that it makes degenerate are given as one, at their mean, since the cell's shape and its k-points can split them, and can lower the point group too. Wavenumbers are harmonic unless they're called anharmonic, and are for each element's commonest isotope. Whether a mode shows in infrared absorption or Raman scattering isn't calculated. A light atom's force constants and own wavenumbers are with every other atom held, along its three principal axes, and aren't lines of a spectrum. Its quartiles are those of the wavenumbers among which its kinetic energy along that axis is shared once all atoms move. Inside the host's bands these are rough, since they rest mostly on the perfect crystal's force constants, and are no sharp lines. A small v is a vacancy.", "structure_in_r²SCAN": {"shape": "One Ti lies on a 4-fold site of Si, with 4 N at 1.77 to 1.92 Å. One Mg lies on a 4-fold site of Si, with 4 N at 1.94 to 1.95 Å. Those two atoms are 3.11 Å apart.", "point_group": "C1", "atoms_Å": {"Mg#1": "0.000 0.000 0.000", "N#2": "0.013 1.010 1.655", "N#3": "1.500 -1.233 -0.029", "N#4": "-1.553 -1.174 -0.011", "N#5": "-0.049 0.979 -1.686", "Ti#6": "-0.300 2.720 -1.484", "Si#7": "1.166 -2.842 -0.004", "Si#8": "2.956 -0.469 -0.016", "Si#9": "-0.055 -0.065 -2.973", "Si#10": "-0.023 -0.043 2.914", "Si#11": "-0.263 2.634 1.559"}, "largest_force_left_eV/Å": 0.007}, "electrons_in_r²SCAN": {"net_spin_μB": 0, "least_gap_within_one_spin_at_the_k_point_eV": 3.37, "energies_of_other_net_spins_above_it_unrelaxed_eV": {"2 μB": 3.75}}, "top_of_the_host's_phonon_bands_in_r²SCAN": "1121 cm⁻¹, from the force constants of a perfect cell of 168 sites. Those lack the long-range field of the longest longitudinal optical waves, which may lie higher, or in a gap. Without that field a gap among the optical bands can also close, and a mode in it then isn't listed.", "local_modes": [{"r²SCAN_wavenumber_cm⁻¹": 1205, "degeneracy": 1, "lies": "7% above the host's phonon bands", "motion": "It's mostly a motion of other atoms, with under a tenth of its kinetic energy on Mg#1.", "shares_of_its_kinetic_energy": {"N#2": 0.69, "Si#10": 0.09, "Si#11": 0.07, "N#3": 0.03}, "moves_for_a_longest_of_1": {"N#2": "-0.06 0.90 -0.43", "N#3": "0.12 0.15 -0.02", "N#4": "-0.01 0.00 -0.10", "N#5": "0.00 0.08 0.05", "Si#8": "-0.05 -0.04 0.01", "Si#10": "0.00 -0.17 0.18", "Si#11": "0.04 -0.22 0.03"}, "changes_of_bonds_with_those_moves": {"Mg#1–N#2": 0.11}, "isotopes_in_r²SCAN": [{"change": "¹⁵N in place of ¹⁴N at N#2", "wavenumber_cm⁻¹": 1175, "shift_cm⁻¹": -30.4}], "by_method_cm⁻¹": {"r²SCAN": 1205, "HSE06": 1210, "PBEsol": 1188, "RPBE": 1195}, "methods'_range_as_%_of_their_mean": 1.8}, {"r²SCAN_wavenumber_cm⁻¹": 1186, "degeneracy": 1, "lies": "6% above the host's phonon bands, but so near them that the longest longitudinal optical waves, which the cell lacks, may reach it", "motion": "It's mostly a motion of other atoms, with under a tenth of its kinetic energy on Mg#1.", "shares_of_its_kinetic_energy": {"N#3": 0.69, "Si#7": 0.09, "Si#8": 0.08, "N#2": 0.03}, "moves_for_a_longest_of_1": {"N#2": "-0.03 0.19 -0.08", "N#3": "-0.59 -0.80 0.00", "Si#7": "0.07 0.24 0.00", "Si#8": "0.20 0.13 0.00", "Si#11": "0.03 -0.06 0.00"}, "isotopes_in_r²SCAN": [{"change": "¹⁵N in place of ¹⁴N at N#3", "wavenumber_cm⁻¹": 1159, "shift_cm⁻¹": -27.5}], "by_method_cm⁻¹": {"r²SCAN": 1186, "HSE06": 1193, "PBEsol": 1173, "RPBE": 1179}, "methods'_range_as_%_of_their_mean": 1.7}, {"r²SCAN_wavenumber_cm⁻¹": 1145, "degeneracy": 1, "lies": "2% above the host's phonon bands, but so near them that the longest longitudinal optical waves, which the cell lacks, may reach it", "motion": "It's mostly a motion of other atoms, with under a tenth of its kinetic energy on Mg#1.", "shares_of_its_kinetic_energy": {"N#4": 0.29, "N#5": 0.27, "Si#9": 0.05}, "moves_for_a_longest_of_1": {"N#4": "0.00 -0.01 -1.00", "N#5": "0.05 -0.83 -0.51", "Ti#6": "-0.01 0.12 0.02", "Si#9": "0.04 0.20 0.20", "Si#10": "-0.05 -0.01 -0.02", "Si#11": "0.03 -0.02 -0.04"}, "by_method_cm⁻¹": {"r²SCAN": 1145, "HSE06": 1153, "PBEsol": 1127, "RPBE": 1133}, "methods'_range_as_%_of_their_mean": 2.3}, {"r²SCAN_wavenumber_cm⁻¹": 787, "degeneracy": 1, "lies": "in the gap between the host's phonon bands, from 735 to 854 cm⁻¹", "motion": "It's mostly a motion of other atoms, with under a tenth of its kinetic energy on Mg#1.", "shares_of_its_kinetic_energy": {"N#5": 0.36, "Ti#6": 0.11, "Si#9": 0.08, "Mg#1": 0.03, "Si#11": 0.03}, "moves_for_a_longest_of_1": {"Mg#1": "0.02 -0.12 0.17", "N#3": "-0.08 0.08 0.03", "N#4": "0.07 0.01 0.00", "N#5": "-0.13 0.72 -0.68", "Ti#6": "0.14 -0.25 -0.08", "Si#7": "-0.01 -0.04 -0.05", "Si#9": "0.04 0.11 0.31", "Si#11": "-0.02 0.03 -0.19"}, "changes_of_bonds_with_those_moves": {"Mg#1–N#3": -0.2, "Mg#1–N#4": -0.12, "Mg#1–N#5": 1.16}, "isotopes_in_r²SCAN": [{"change": "²⁶Mg in place of ²⁴Mg at Mg#1", "wavenumber_cm⁻¹": 786, "shift_cm⁻¹": -0.8}]}], "light_atoms_in_r²SCAN": [{"atom": "Mg#1", "neighbours_Å": {"N#2": 1.938, "N#3": 1.942, "N#4": 1.947, "N#5": 1.95}, "principal_axes": [{"axis": "0.04 0.14 0.99", "force_constant_eV/Å²": 20.7, "own_wavenumber_cm⁻¹": 485, "quartiles_cm⁻¹": [270, 430, 610]}, {"axis": "-0.16 0.98 -0.13", "force_constant_eV/Å²": 17.5, "own_wavenumber_cm⁻¹": 446, "quartiles_cm⁻¹": [240, 360, 560]}, {"axis": "0.99 0.16 -0.06", "force_constant_eV/Å²": 15.5, "own_wavenumber_cm⁻¹": 419, "quartiles_cm⁻¹": [230, 320, 530]}]}], "bonds_by_method_Å": {"mean from Mg#1 to N#2, N#3, N#4 and N#5": {"r²SCAN": 1.944, "HSE06": 1.948, "PBEsol": 1.945, "RPBE": 1.943}}, "host_crystal": {"primitive_cell_Å": ["0.0000 0.0000 -2.9061", "3.8027 -6.5865 0.0000", "-7.6055 0.0000 0.0000"], "supercell_matrices": {"84 sites": [[2, 1, 0], [2, -1, -1], [-2, 0, -1]]}}, "run_times": ["r²SCAN relaxation, force constants and local modes, in VASP, in the small cell (84 atoms): 4,690 s on 16 vCPUs (AMD EPYC).", "HSE06 relaxation and displacements, in VASP, in the small cell (84 atoms): 2,495 s on 16 vCPUs (AMD EPYC).", "PBEsol relaxation and displacements, in VASP, in the small cell (84 atoms): 451 s on 16 vCPUs (Intel Xeon).", "RPBE relaxation and displacements, in VASP, in the small cell (84 atoms): 495 s on 16 vCPUs (AMD EPYC).", "r²SCAN single point at another spin, in VASP, in the small cell (84 atoms): 206 s on 16 vCPUs (AMD EPYC)."]}